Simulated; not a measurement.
{"series": "Adsorption of compounds of Ru on bare bixbyite Y₂O₃(111)", "what_changes": "the ligands", "about": "These values are gathered from the members' own records, and the series may have further members that aren't given here. A pair of members is compared in the methods that have both. The methods disagree on it if two put it in opposite orders, each by more than any stated margin, and it's otherwise too close to tell if one is within that margin. Signs are counted likewise. A percentage is null where the mean size is within the margin. Agreement between methods doesn't show that they're right.", "quantities": [{"quantity": "adsorption energy, in eV", "methods_and_checks": ["Plane-wave PAW DFT, with one adsorbate in a periodic slab's cell. A learned potential proposed the poses, r²SCAN+rVV10 relaxed the best, and the other functionals took its lowest structure, which they relaxed again on metals and left as it was elsewhere, so another form may be lower in them. Each value is for the lowest structure found in which the adsorbate stays whole, counted from the clean slab and the free adsorbate, and is negative for binding. A member that reacted in every start, or in effect in its lowest structure, is missing. Reactions weren't searched for and no barrier was calculated, so a member with no remark on a lower product may be only metastable too. Members can also differ in their cell, as each one's coverage shows, and unlike surfaces in their slab's thickness and in how fully they're ended."], "members": [{"member": "RuO4", "note": "0.5 per nm²; O bonded to the surface's Y at 2.41 Å; its class is unchecked against measurements; its own record has a doubt", "r²SCAN+rVV10": -1.63, "rev-vdW-DF2": -1.41, "RPBE-D3": -1.41, "HSE06-D3": -1.34}, {"member": "RuCp2", "note": "0.5 per nm²; C bonded to the surface's Y at 2.95 Å; its class is unchecked against measurements", "r²SCAN+rVV10": -1.19, "rev-vdW-DF2": -0.99, "RPBE-D3": -1.0, "HSE06-D3": -1.32, "ωB97M-V": -1.24}, {"member": "Ru(EtCp)2", "note": "0.5 per nm²; C bonded to the surface's Y at 2.99 Å; its class is unchecked against measurements", "r²SCAN+rVV10": -1.41, "rev-vdW-DF2": -1.17, "RPBE-D3": -1.23, "HSE06-D3": -1.61, "ωB97M-V": -1.48}], "agreement": {"margin": 0.05, "all methods": {"on_each_member's_sign": {"agree": 3, "disagree": 0}, "on_each_pair's_order": {"agree": 1, "disagree": 1, "too_close_to_tell": 1}}, "rev-vdW-DF2 against r²SCAN+rVV10": {"on_each_member's_sign": {"agree": 3, "disagree": 0}, "on_each_pair's_order": {"agree": 3, "disagree": 0}, "mean_difference": 0.22, "mean_absolute_difference_as_percent_of_the_mean_size": 15.6, "mean_absolute_difference_in_changes_between_members_as_percent_of_their_mean_size": 9.1}, "RPBE-D3 against r²SCAN+rVV10": {"on_each_member's_sign": {"agree": 3, "disagree": 0}, "on_each_pair's_order": {"agree": 3, "disagree": 0}, "mean_difference": 0.197, "mean_absolute_difference_as_percent_of_the_mean_size": 13.9, "mean_absolute_difference_in_changes_between_members_as_percent_of_their_mean_size": 9.1}, "HSE06-D3 against r²SCAN+rVV10": {"on_each_member's_sign": {"agree": 3, "disagree": 0}, "on_each_pair's_order": {"agree": 1, "disagree": 1, "too_close_to_tell": 1}, "mean_difference": -0.0133, "mean_absolute_difference_as_percent_of_the_mean_size": 14.7, "mean_absolute_difference_in_changes_between_members_as_percent_of_their_mean_size": 111.4}, "ωB97M-V against r²SCAN+rVV10": {"on_each_member's_sign": {"agree": 2, "disagree": 0}, "on_each_pair's_order": {"agree": 1, "disagree": 0}, "mean_difference": -0.06, "mean_absolute_difference_as_percent_of_the_mean_size": 4.6, "mean_absolute_difference_in_changes_between_members_as_percent_of_their_mean_size": 9.1}}}]}